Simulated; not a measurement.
{"material": "Pnnm RuAs₂(010) on I4₁/a SrAu₂O₄(100)", "family": "junctions of semiconductors and insulators", "design": {"substrate": "SrAu2O4", "film": "RuAs2", "fit": 1}, "method": "One abrupt interface between two stoichiometric slabs in vacuum, at 0 K, with the film strained to the substrate. Indices are on the axes of each space group's standard setting. Each crystal was relaxed beforehand in r²SCAN+rVV10 in VASP. The learned potential PET-MAD ranked its faces and endings, and with D3 chose the arrangement, and but for magnetic metals and some other magnets set the film's thinning and inner displacements and each slab's far face, which DFT holds as they are. r²SCAN+rVV10 in our DFT code (PAW, 480 eV, dipole correction) relaxed up to 6 Å on each side of the interface, and the same atoms of each slab alone, for up to three pairs of endings. The values are those of the pair with the highest work of separation less the cost of its two cuts, which is the potential's less what the bare slabs gain in DFT. Band edges are those of the unstrained bulk crystals in HSE06, plus any spin–orbit shift from r²SCAN in VASP, lined up by the atoms' potentials in each slab's middle, and followed to the interface along any field there.", "check_against_measurements": {"summary": "The valence offsets were compared with published measurements on 103 pairs, whatever face was measured, and the conduction offsets on 40, many of them derived from measured gaps. They were 0.91 and 0.93 eV off (root mean square). Half of the valence offsets were within 0.38 eV, but 19 missed by over 1 eV, and the worst by 3.9 eV. Sorted afterwards, those with a face that is said to be made neutral by a partly filled plane, or with a warning of a field, did no better than predicting no change, and those with a gap of over 6 eV were about 1.2 eV off. The work and the dipole are unchecked. About a fifth of the library was added after this comparison: most of its magnets, ordered alloys and semimetals, every crystal of over 24 atoms, and those with Pr, Nd or a noble gas.", "properties": {"valence offset": {"bar": "missed, with a mean error in a change of 0.92 eV, against a bar of 0.35 and 1.76 for predicting no change", "least_change_taken_as_resolved": "0.95 eV"}, "conduction offset": {"bar": "missed, with a mean error in a change of 0.70 eV, against a bar of 0.35 and 1.42 for predicting no change", "least_change_taken_as_resolved": "0.95 eV"}}}, "known_limit": "Our DFT code often warns that a k-mesh, which is shifted off Γ, lacks the crystal's symmetry. For 107 bulk crystals with that warning, the HSE06 gaps were within 0.1 eV of VASP's. Its effect on the slabs is untested.", "warnings": ["Nothing tests how far the two crystals would react in time, or whether this interface could be grown. Other faces, endings or oxygen contents can give very different values."], "caution": "Some of these results are doubtful; see the notes after them.", "substrate": {"formula": "SrAu2O4", "space_group": "I4_1/a", "lattice_lengths_A": [6.176, 6.176, 10.201], "face": "(100)", "cells_in_the_ending": 1, "outer_planes_before_relaxing": "AuO, O at 0.4 Å, O₂ at 0.8 Å, Sr₂Au₂ at 1.7 Å (the cut goes through a plane of Au₂O₂, and leaves it partly filled, with AuO)", "on_the_relaxed_bare_face": "each element's outermost atom lies at a depth of 0.0 Å for O, 0.3 Å for Au and 1.7 Å for Sr", "hse06_gap_eV": 3.13, "r2scan_rvv10_gap_without_spin_orbit_coupling_eV": 1.93, "spin_orbit_coupling_included": true, "bare_ionisation_energy_eV": 7.51, "bare_electron_affinity_eV": 4.38}, "film": {"formula": "RuAs2", "space_group": "Pnnm", "lattice_lengths_A": [5.427, 6.193, 2.992], "face": "(010)", "cells_in_the_ending": 1, "outer_planes_before_relaxing": "As, Ru at 0.8 Å, As at 1.7 Å", "on_the_relaxed_bare_face": "each element's outermost atom lies at a depth of 0.0 Å for As and 1.0 Å for Ru", "note": "The lattice lengths are the unstrained crystal's, and the bare levels the strained film's.", "hse06_gap_eV": 1.0, "r2scan_rvv10_gap_without_spin_orbit_coupling_eV": 0.62, "spin_orbit_coupling_included": true, "bare_ionisation_energy_eV": 5.88, "bare_electron_affinity_eV": 4.88}, "fit": "4 cells of RuAs₂(010) on 1 of SrAu₂O₄(100), with [101] along [010], in 63.0 Å² and 180 atoms; the film is strained by +0.8% and −3.8% in the plane and +0.8% along its normal", "values": {"valence_offset_eV": 1.2, "conduction_offset_eV": -0.93, "work_of_separation_J_per_m2": 1.91, "shortest_distance_across_A": 1.78, "interface_dipole_eV": -0.43, "alignment": "straddling (type I), with the lower conduction edge in RuAs₂ and the higher valence edge in RuAs₂"}, "standard_errors": {}, "definitions": {"valence_offset_eV": "The film's valence edge less the substrate's.", "conduction_offset_eV": "The film's conduction edge less the substrate's.", "work_of_separation_J_per_m2": "The energy to part the interface into two relaxed slabs, with the film still strained.", "shortest_distance_across_A": "The shortest distance between an atom of the substrate and one of the film.", "interface_dipole_eV": "How far joining raises the film's levels against the substrate's, from where a common vacuum level puts them."}, "search": ["the learned potential PET-MAD, with D3's dispersion, relaxed 32 placings, and has a work of separation of 2.14 J/m² for this one", "SrAu₂O₄ ends, before relaxing and in one cell of its face, in AuO, O at 0.4 Å, O₂ at 0.8 Å, Sr₂Au₂ at 1.7 Å (the cut goes through a plane of Au₂O₂, and leaves it partly filled, with AuO)", "RuAs₂ ends, before relaxing and in one cell of its face, in As, Ru at 0.8 Å, As at 1.7 Å"], "other_endings": [], "bonding": "shortest distance across 1.78 Å (As–O, the film's atom first); contacts within 1.17 times their covalent radii and 0.7 Å of both atoms' shortest: As–O 1.6 per nm² at 1.78 Å, Ru–O 4.8 per nm² at 2.07–2.23 Å, As–Au 3.2 per nm² at 2.53–2.78 Å, As–Sr 3.2 per nm² at 3.06–3.13 Å", "structure": {"cell_A": [[6.176, 0.0, 0.0], [0.0, 10.201, 0.0], [0.0, 0.0, 57.6]], "symbols": "O Au O O O Sr Sr Au Au O O O O Au Au O O O O Sr Sr Au Au O O O O Au Au O O O O Sr Sr Au Au O O O O Au Au O O O O Sr Sr Au Au O O O O Au Au O O O O Sr Sr Au Au O O O O Au Au O O O O Sr Sr Au Au O O O Au O As Ru As As Ru As As Ru As As Ru As As Ru As As Ru As As Ru As As Ru As As Ru As As Ru As As Ru As As Ru As As Ru As As Ru As As Ru As As Ru As As Ru As As Ru As As Ru As As Ru As As Ru As As Ru As As Ru As As Ru As As Ru As As Ru As As Ru As As Ru As As Ru As As Ru As As Ru As As Ru As", "substrate_atoms": 84, "positions_from_the_learned_potential_A": [[0.91, 8.0, 7.17], [6.03, 6.37, 7.41], [5.31, 4.56, 7.62], [4.33, 7.29, 7.82], [1.25, 0.52, 8.16], [6.11, 2.44, 8.78], [3.26, 5.22, 8.87], [1.55, 8.92, 8.82], [4.58, 8.95, 8.86], [4.75, 0.52, 9.74], [1.83, 7.11, 9.73], [1.0, 4.58, 10.12], [3.99, 3.06, 10.13], [3.02, 1.29, 10.34], [0.08, 6.35, 10.36], [5.34, 8.12, 10.61], [2.16, 9.7, 10.58], [1.28, 2.07, 10.97], [4.49, 5.6, 10.99], [3.09, 7.67, 11.91], [0.0, 0.02, 11.88], [4.64, 3.82, 11.89], [1.55, 3.82, 11.89], [1.75, 5.6, 12.82], [4.84, 2.05, 12.82], [4.01, 9.7, 13.24], [0.92, 8.15, 13.24], [0.0, 6.38, 13.44], [3.09, 1.28, 13.44], [2.17, 3.05, 13.64], [5.25, 4.6, 13.64], [4.43, 7.15, 14.06], [1.34, 0.5, 14.06], [0.0, 2.55, 14.98], [3.09, 5.1, 14.98], [1.54, 8.93, 14.98], [4.63, 8.93, 14.98], [4.84, 0.5, 15.91], [1.75, 7.15, 15.91], [0.92, 4.6, 16.32], [4.01, 3.05, 16.32], [3.09, 1.28, 16.53], [0.0, 6.38, 16.53], [5.25, 8.15, 16.73], [2.17, 9.7, 16.73], [1.34, 2.05, 17.15], [4.43, 5.6, 17.15], [3.09, 7.65, 18.07], [0.0, 0.0, 18.07], [4.63, 3.83, 18.07], [1.54, 3.83, 18.07], [1.75, 5.6, 18.99], [4.84, 2.05, 18.99], [4.01, 9.7, 19.41], [0.92, 8.15, 19.41], [0.0, 6.38, 19.62], [3.09, 1.28, 19.62], [2.17, 3.05, 19.82], [5.25, 4.6, 19.82], [4.43, 7.15, 20.27], [1.34, 0.49, 20.22], [0.01, 2.62, 21.11], [3.09, 5.06, 21.22], [1.56, 8.92, 21.15], [4.67, 8.94, 21.14], [4.9, 0.54, 22.0], [1.75, 7.14, 22.13], [0.93, 4.64, 22.75], [4.14, 3.08, 22.54], [3.18, 1.33, 22.65], [0.02, 6.41, 22.84], [5.36, 8.23, 22.9], [2.2, 9.75, 22.86], [1.41, 2.08, 23.11], [4.37, 5.74, 23.41], [3.24, 7.81, 24.05], [6.15, 0.2, 24.06], [4.47, 4.03, 24.48], [1.36, 3.58, 24.43], [0.92, 5.0, 25.74], [5.2, 2.26, 25.31], [4.34, 9.39, 25.64], [2.91, 0.6, 25.53], [1.8, 2.26, 25.91], [2.25, 2.08, 50.43], [1.54, 10.12, 49.44], [5.38, 0.31, 48.71], [2.29, 0.3, 47.26], [4.58, 10.1, 46.42], [0.68, 9.69, 45.58], [2.23, 2.04, 44.16], [1.48, 10.1, 43.31], [5.36, 0.31, 42.47], [2.27, 0.31, 41.03], [4.56, 10.1, 40.19], [0.69, 9.68, 39.34], [2.23, 2.04, 37.91], [1.48, 10.1, 37.07], [5.36, 0.31, 36.22], [2.27, 0.31, 34.79], [4.56, 10.1, 33.95], [0.69, 9.68, 33.1], [2.21, 2.05, 31.68], [1.51, 10.1, 30.86], [5.39, 0.29, 29.95], [2.39, 0.33, 28.66], [4.7, 9.98, 27.67], [0.86, 9.63, 27.04], [3.8, 9.74, 50.43], [3.09, 7.57, 49.44], [0.75, 7.96, 48.71], [3.83, 7.95, 47.26], [6.12, 7.55, 46.42], [2.22, 7.14, 45.58], [3.78, 9.69, 44.16], [3.02, 7.55, 43.31], [0.73, 7.96, 42.47], [3.81, 7.96, 41.03], [6.11, 7.55, 40.19], [2.23, 7.13, 39.34], [3.78, 9.69, 37.91], [3.02, 7.55, 37.07], [0.73, 7.96, 36.22], [3.81, 7.96, 34.79], [6.11, 7.55, 33.95], [2.23, 7.13, 33.1], [3.8, 9.69, 31.66], [3.04, 7.54, 30.85], [0.74, 7.95, 30.03], [3.86, 7.92, 28.59], [0.0, 7.54, 27.84], [2.27, 7.2, 26.91], [5.34, 7.18, 50.43], [4.63, 5.02, 49.44], [2.3, 5.41, 48.71], [5.37, 5.4, 47.26], [1.49, 5.0, 46.42], [3.77, 4.59, 45.58], [5.32, 7.14, 44.16], [4.57, 5.0, 43.31], [2.27, 5.41, 42.47], [5.36, 5.41, 41.03], [1.48, 5.0, 40.19], [3.78, 4.58, 39.34], [5.32, 7.14, 37.91], [4.57, 5.0, 37.07], [2.27, 5.41, 36.22], [5.36, 5.41, 34.79], [1.48, 5.0, 33.95], [3.78, 4.58, 33.1], [5.31, 7.13, 31.69], [4.57, 4.99, 30.83], [2.27, 5.42, 29.95], [5.39, 5.42, 28.56], [1.5, 5.02, 27.65], [3.81, 4.62, 26.85], [0.71, 4.63, 50.43], [6.17, 2.47, 49.44], [3.84, 2.86, 48.71], [0.74, 2.85, 47.26], [3.03, 2.45, 46.42], [5.31, 2.04, 45.58], [0.69, 4.59, 44.16], [6.11, 2.45, 43.31], [3.81, 2.86, 42.47], [0.72, 2.86, 41.03], [3.02, 2.45, 40.19], [5.32, 2.03, 39.34], [0.69, 4.59, 37.91], [6.11, 2.45, 37.07], [3.81, 2.86, 36.22], [0.72, 2.86, 34.79], [3.02, 2.45, 33.95], [5.32, 2.03, 33.1], [0.69, 4.6, 31.66], [6.08, 2.45, 30.82], [3.77, 2.88, 29.97], [0.71, 2.95, 28.61], [2.9, 2.52, 27.73], [5.21, 2.05, 27.06]], "relaxed_positions_A": [[0.91, 8.0, 7.17], [6.03, 6.37, 7.41], [5.31, 4.56, 7.62], [4.33, 7.29, 7.82], [1.25, 0.52, 8.16], [6.11, 2.44, 8.78], [3.26, 5.22, 8.87], [1.55, 8.92, 8.82], [4.58, 8.95, 8.86], [4.75, 0.52, 9.74], [1.83, 7.11, 9.73], [1.0, 4.58, 10.12], [3.99, 3.06, 10.13], [3.02, 1.29, 10.34], [0.08, 6.35, 10.36], [5.34, 8.12, 10.61], [2.16, 9.7, 10.58], [1.28, 2.07, 10.97], [4.49, 5.6, 10.99], [3.09, 7.67, 11.91], [0.0, 0.02, 11.88], [4.64, 3.82, 11.89], [1.55, 3.82, 11.89], [1.75, 5.6, 12.82], [4.84, 2.05, 12.82], [4.01, 9.7, 13.24], [0.92, 8.15, 13.24], [0.0, 6.38, 13.44], [3.09, 1.28, 13.44], [2.17, 3.05, 13.64], [5.25, 4.6, 13.64], [4.43, 7.15, 14.06], [1.34, 0.5, 14.06], [0.0, 2.55, 14.98], [3.09, 5.1, 14.98], [1.54, 8.93, 14.98], [4.63, 8.93, 14.98], [4.84, 0.5, 15.91], [1.75, 7.15, 15.91], [0.92, 4.6, 16.32], [4.01, 3.05, 16.32], [3.09, 1.28, 16.53], [0.0, 6.38, 16.53], [5.25, 8.15, 16.73], [2.17, 9.7, 16.73], [1.34, 2.05, 17.15], [4.43, 5.6, 17.15], [3.09, 7.65, 18.07], [0.0, 0.0, 18.07], [4.63, 3.83, 18.07], [1.54, 3.83, 18.07], [1.75, 5.6, 18.99], [4.84, 2.05, 18.99], [4.01, 9.7, 19.41], [0.92, 8.15, 19.41], [0.0, 6.38, 19.62], [3.09, 1.28, 19.62], [2.17, 3.05, 19.82], [5.25, 4.6, 19.82], [4.44, 7.15, 20.27], [1.35, 0.49, 20.22], [0.01, 2.62, 21.12], [3.08, 5.07, 21.24], [1.55, 8.93, 21.14], [4.67, 8.94, 21.13], [4.9, 0.55, 21.98], [1.74, 7.15, 22.11], [0.94, 4.66, 22.76], [4.16, 3.09, 22.55], [3.17, 1.34, 22.65], [0.02, 6.41, 22.85], [5.35, 8.23, 22.89], [2.19, 9.76, 22.84], [1.41, 2.09, 23.12], [4.38, 5.73, 23.45], [3.23, 7.81, 24.04], [6.15, 0.19, 24.05], [4.48, 4.0, 24.49], [1.35, 3.6, 24.44], [0.95, 5.05, 25.72], [5.12, 2.22, 25.29], [4.32, 9.38, 25.61], [2.9, 0.61, 25.52], [1.75, 2.25, 25.9], [2.27, 2.07, 50.44], [1.56, 10.11, 49.45], [5.4, 0.3, 48.72], [2.3, 0.29, 47.27], [4.6, 10.09, 46.43], [0.7, 9.67, 45.59], [2.25, 2.02, 44.17], [1.5, 10.08, 43.32], [5.38, 0.29, 42.48], [2.28, 0.29, 41.04], [4.58, 10.08, 40.2], [0.71, 9.67, 39.35], [2.25, 2.02, 37.92], [1.5, 10.08, 37.08], [5.38, 0.29, 36.23], [2.28, 0.29, 34.8], [4.58, 10.08, 33.96], [0.71, 9.67, 33.11], [2.23, 2.03, 31.69], [1.52, 10.08, 30.85], [5.4, 0.27, 29.95], [2.37, 0.28, 28.62], [4.73, 10.0, 27.71], [0.84, 9.6, 26.95], [3.81, 9.72, 50.44], [3.1, 7.56, 49.45], [0.77, 7.95, 48.72], [3.85, 7.94, 47.27], [6.14, 7.53, 46.43], [2.24, 7.12, 45.59], [3.8, 9.67, 44.17], [3.04, 7.53, 43.32], [0.74, 7.94, 42.48], [3.83, 7.94, 41.04], [6.13, 7.53, 40.2], [2.25, 7.12, 39.35], [3.8, 9.67, 37.92], [3.04, 7.53, 37.08], [0.74, 7.94, 36.23], [3.83, 7.94, 34.8], [6.13, 7.53, 33.96], [2.25, 7.12, 33.11], [3.81, 9.67, 31.67], [3.05, 7.52, 30.85], [0.76, 7.92, 30.03], [3.85, 7.9, 28.57], [0.01, 7.51, 27.86], [2.27, 7.17, 26.88], [5.36, 7.17, 50.44], [4.65, 5.01, 49.45], [2.31, 5.4, 48.72], [5.39, 5.39, 47.27], [1.51, 4.98, 46.43], [3.79, 4.57, 45.59], [5.34, 7.12, 44.17], [4.58, 4.98, 43.32], [2.29, 5.39, 42.48], [5.37, 5.39, 41.04], [1.49, 4.98, 40.2], [3.8, 4.57, 39.35], [5.34, 7.12, 37.92], [4.58, 4.98, 37.08], [2.29, 5.39, 36.23], [5.37, 5.39, 34.8], [1.49, 4.98, 33.96], [3.8, 4.57, 33.11], [5.32, 7.11, 31.69], [4.58, 4.97, 30.83], [2.3, 5.38, 29.96], [5.43, 5.37, 28.55], [1.56, 5.01, 27.7], [3.84, 4.59, 26.86], [0.73, 4.62, 50.44], [6.19, 2.46, 49.45], [3.86, 2.85, 48.72], [0.76, 2.84, 47.27], [3.05, 2.43, 46.43], [5.33, 2.02, 45.59], [0.71, 4.57, 44.17], [6.13, 2.43, 43.32], [3.83, 2.84, 42.48], [0.74, 2.84, 41.04], [3.04, 2.43, 40.2], [5.34, 2.02, 39.35], [0.71, 4.57, 37.92], [6.13, 2.43, 37.08], [3.83, 2.84, 36.23], [0.74, 2.84, 34.8], [3.04, 2.43, 33.96], [5.34, 2.02, 33.11], [0.7, 4.58, 31.67], [6.1, 2.43, 30.82], [3.8, 2.83, 29.99], [0.74, 2.93, 28.61], [2.93, 2.49, 27.77], [5.23, 2.04, 27.06]], "largest_force_eV_per_A": 0.023}, "notes_on_the_results": {"warnings": ["The slab of SrAu₂O₄ carries a field, by which its levels are put 0.29 eV lower at the interface than in its middle. The values are less sure for that.", "Alone, the slab of SrAu₂O₄ has states deep in its gap, as a face that isn't fully reconstructed does. Its bare levels, the dipole and the work may therefore be far from a real surface's, and so may the line-up where the crystals hardly bond.", "The crystals have begun to react or mix, and the values include that. These atoms have lost at least half of their shortest bonds to their own crystal, and are bonded to the other: 1 O of SrAu₂O₄ (from Au to As).", "Alone, the slab of SrAu₂O₄ has rearranged, moving an atom of O by 2.1 Å. Its bare levels are that slab's, and the work is measured against it."]}, "run_times": ["structure search with the learned potential PET-MAD and D3 (180 atoms): 389 s on 16 vCPUs (AMD EPYC).", "r²SCAN+rVV10 potentials and edges of a bulk crystal in our DFT code, 2 runs (6 to 14 atoms): 7 to 9 s each on 16 vCPUs (AMD EPYC).", "HSE06 band edges of a bulk crystal in our DFT code, 2 runs (6 to 14 atoms): 8 to 14 s each on 16 vCPUs (AMD EPYC).", "r²SCAN+rVV10 relaxation of a slab in our DFT code, 3 runs (84 to 180 atoms): 296 to 1,859 s each on 16 vCPUs (Intel Xeon).", "r²SCAN+rVV10 single point of a slab in our DFT code, 3 runs (84 to 180 atoms): 71 to 491 s each on 16 vCPUs (Intel Xeon)."]}